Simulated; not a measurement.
{"formula": "Y6Ni13Al4", "space_group": "Im-3m", "property": "plasma frequency and Fermi velocity", "method": {"name": "r²SCAN", "program": "The DFT code and BoltzTraP2 26.3.1", "known_error": "In our tests on 28 metals, its plasma frequencies missed the measured ones by 13% in the median and were mostly too high, most of all in the magnets Fe and FeSn, at 1.7 and 2.6 times the measured."}, "notes": ["BoltzTraP2 interpolated the bands from 72 irreducible k-points. The sums over the Fermi surface are at 300 K, without spin–orbit coupling. The plasma frequency is Drude's, unscreened. All electrons are taken to have one mean free path λ, which isn't calculated. Correlations that make electrons heavier are left out."], "structure": {"cell": {"a": 8.935}, "sites": [["Y", "12e", 0.2995, 0, 0], ["Ni", "2a", 0, 0, 0], ["Ni", "24h", 0, 0.3311, 0.3311], ["Al", "8c", 0.25, 0.25, 0.25]], "relaxed_in": "r²SCAN", "starting_structure": "a guess, made by putting other elements into another crystal's structure, and relaxing or resizing it with learned potentials"}, "values": {"plasma_frequency_eV": 2.72, "rms_fermi_velocity_1e5_m_per_s": 3.69, "resistivity_times_mean_free_path_1e-16_ohm_m2": 25.5}, "ground_state": {"method": "r²SCAN", "program": "dft", "energy_above_hull_meV_per_atom": 9, "magnetic_order": "none"}, "notes_on_the_results": {"notes": ["On their own k-mesh, these sums have 0.32 states per eV and atom at the Fermi level."]}, "run_times": {"this_property": ["r²SCAN single point with band energies (23 atoms, 5×5×5 k-mesh, bands at 16 k-points): 15 s on 4 vCPUs (AMD EPYC).", "r²SCAN single point with band energies, 4 runs (23 atoms, 5×5×5 k-mesh): from 13 s (bands at 35 k-points) to 74 s (bands at 320 k-points) on 16 vCPUs (Intel Xeon), summing to 2.8 min.", "BoltzTraP2, band interpolation and Boltzmann transport, 3 runs (23 atoms, 12 bands): from 4 s (16 irreducible k-points) to 4 s (72 irreducible k-points) on 4 vCPUs (Intel Xeon), summing to 12 s.", "Together these used 46 vCPU-minutes."]}}